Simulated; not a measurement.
{"formula": "ZrAs2O7", "space_group": "C2/c", "property": "phonon spectrum", "method": {"name": "harmonic phonons by finite displacements in r²SCAN", "program": "The DFT code for the forces and phonopy 4.13 for the interpolation, with our own scripts for the force constants and sums", "known_error": "In our tests of r²SCAN on insulators without moments, the highest optical frequency at Γ, without any longitudinal shift, was typically 1.3% from the measured one (91 crystals) and the entropy at 298 K 1.2% (62), with nine in ten within about 6 and 4%, but one soft polar mode was 30% too low."}, "notes": ["The force constants are from frozen waves at 6 distinct wavevectors, on a superlattice that is at least 10 Å across.", "The LO–TO splitting is from Born charges and ε∞ found by perturbation theory with r²SCAN.", "The sums over the modes are given whether or not the crystal survives to each temperature, and leave out anharmonicity and thermal expansion.", "An instability between the calculated wavevectors could be missed, as could a weak one to a uniform strain.", "The Debye temperature is that of a Debye spectrum with the same mean frequency, and can lie far from the usual one, which rests on the sound waves.", "Wavevectors q are in the reciprocal axes of the conventional cell. After ≡ comes the shortest equivalent one.", "The remaining notes are on the crystal's structure and ground state.", "The gap in r²SCAN is typically 20 to 30% too narrow, by our tests."], "caution": "Some of these results are doubtful; see the notes after them.", "structure": {"cell": {"a": 7.156, "b": 8.314, "c": 9.847, "beta": 103.07}, "sites": [["Zr", "4a", 0, 0, 0], ["As", "8f", 0.1892, 0.3633, 0.2017], ["O", "4e", 0, 0.4651, 0.25], ["O", "8f", 0.1042, 0.1884, 0.1319], ["O", "8f", 0.1446, 0.1599, 0.6508], ["O", "8f", 0.2411, 0.0184, 0.9135]], "relaxed_in": "r²SCAN", "starting_structure": "a guess, made by putting other elements into another crystal's structure, and relaxing or resizing it with learned potentials"}, "values": {"has_imaginary_modes": false, "highest_frequency_cm-1": 1020, "optical_frequencies_at_gamma_cm-1": [72, 83, 92, 98, 115, 117, 119, 133, 148, 163, 164, 176, 181, 203, 209, 220, 227, 248, 248, 256, 260, 270, 280, 298, 310, 312, 318, 336, 354, 357, 367, 379, 385, 397, 398, 398, 419, 421, 447, 463, 469, 580, 580, 769, 774, 838, 846, 851, 851, 862, 863, 864, 916, 917, 948, 975, 1017], "frequencies_at_zone_boundary_cm-1": {"q = (1/2, 1/2, 0)": [48, 70, 74, 86, 88, 99, 100, 112, 121, 128, 138, 148, 153, 161, 182, 192, 204, 210, 213, 219, 241, 242, 246, 266, 273, 279, 291, 308, 336, 341, 342, 357, 359, 370, 372, 397, 398, 400, 401, 414, 440, 447, 448, 478, 588, 592, 768, 796, 840, 846, 851, 857, 863, 864, 909, 922, 930, 949, 989, 1020], "q = (1/2, 1/2, 1/2)": [54, 83, 85, 87, 97, 104, 105, 114, 123, 126, 132, 146, 151, 166, 174, 178, 201, 207, 213, 220, 238, 239, 258, 271, 274, 282, 286, 323, 326, 342, 347, 351, 363, 367, 375, 384, 396, 399, 400, 420, 441, 449, 458, 477, 589, 591, 772, 786, 844, 849, 851, 856, 863, 865, 904, 920, 938, 944, 989, 1019], "q = (0, 0, 1/2)": [54, 54, 72, 72, 88, 88, 98, 98, 107, 107, 146, 146, 157, 157, 187, 187, 199, 199, 214, 214, 257, 257, 260, 260, 296, 296, 303, 303, 341, 341, 350, 350, 360, 360, 389, 389, 395, 395, 412, 412, 434, 434, 474, 474, 580, 580, 772, 772, 850, 850, 854, 854, 863, 863, 914, 914, 959, 959, 1010, 1010], "q = (1, 0, 0)": [55, 67, 68, 78, 100, 102, 116, 130, 132, 137, 146, 155, 157, 162, 176, 188, 204, 208, 217, 219, 249, 253, 259, 271, 273, 277, 294, 298, 298, 315, 331, 349, 365, 373, 376, 378, 391, 405, 411, 432, 440, 441, 444, 451, 600, 606, 770, 778, 837, 842, 855, 862, 866, 867, 917, 919, 935, 937, 995, 1018], "q = (1, 0, 1/2) ≡ (0, 1, 1/2)": [57, 57, 88, 88, 115, 115, 119, 119, 143, 143, 148, 148, 155, 155, 177, 177, 198, 198, 217, 217, 250, 250, 266, 266, 280, 280, 298, 298, 302, 302, 350, 350, 364, 364, 378, 378, 395, 395, 419, 419, 441, 441, 450, 450, 602, 602, 774, 774, 843, 843, 859, 859, 863, 863, 918, 918, 936, 936, 1006, 1006]}, "dispersion_cm-1": {"(ζ, 0, 0)": {"ζ = 0": [0, 0, 0, 72, 83, 94, 98, 115, 117, 122, 133, 148, 163, 164, 176, 181, 203, 213, 220, 228, 248, 256, 260, 260, 280, 286, 310, 312, 318, 327, 336, 354, 357, 379, 385, 397, 398, 398, 419, 421, 426, 447, 469, 478, 580, 580, 774, 801, 844, 846, 851, 862, 863, 864, 916, 917, 948, 959, 975, 1017], "ζ = 1/2*": [51, 63, 85, 97, 100, 101, 111, 124, 126, 127, 138, 141, 151, 155, 172, 191, 192, 198, 215, 225, 232, 240, 248, 270, 275, 284, 298, 307, 338, 341, 346, 351, 359, 371, 379, 390, 394, 395, 415, 418, 434, 439, 462, 471, 589, 592, 770, 790, 846, 847, 855, 860, 862, 865, 915, 918, 937, 943, 995, 1002], "ζ = 1": [55, 67, 68, 78, 100, 102, 116, 130, 132, 137, 146, 155, 157, 162, 176, 188, 204, 208, 217, 219, 249, 253, 259, 271, 273, 277, 294, 298, 298, 315, 331, 349, 365, 373, 376, 378, 391, 405, 411, 432, 440, 441, 444, 451, 600, 606, 770, 778, 837, 842, 855, 862, 866, 867, 917, 919, 935, 937, 995, 1018]}, "(0, ζ, 0)": {"ζ = 0": [0, 0, 0, 72, 83, 92, 98, 117, 117, 119, 133, 152, 163, 164, 176, 181, 209, 218, 225, 227, 248, 248, 256, 270, 270, 280, 299, 310, 312, 326, 354, 357, 367, 368, 380, 385, 397, 398, 398, 419, 421, 463, 467, 469, 580, 597, 769, 774, 838, 846, 851, 862, 863, 864, 916, 917, 931, 975, 1004, 1017], "ζ = 1/2*": [44, 59, 73, 85, 91, 109, 114, 118, 129, 142, 144, 156, 162, 167, 168, 181, 189, 196, 212, 226, 250, 254, 258, 263, 276, 282, 293, 308, 308, 322, 327, 350, 364, 369, 370, 383, 400, 401, 413, 423, 439, 452, 453, 460, 596, 598, 769, 778, 842, 843, 854, 858, 861, 866, 913, 918, 932, 954, 1008, 1016], "ζ = 1": [55, 67, 68, 78, 100, 102, 116, 130, 132, 137, 146, 155, 157, 162, 176, 188, 204, 208, 217, 219, 249, 253, 259, 271, 273, 277, 294, 298, 298, 315, 331, 349, 365, 373, 376, 378, 391, 405, 411, 432, 440, 441, 444, 451, 600, 606, 770, 778, 837, 842, 855, 862, 866, 867, 917, 919, 935, 937, 995, 1018]}, "(0, 0, ζ)": {"ζ = 0": [0, 0, 0, 72, 83, 93, 98, 115, 117, 120, 133, 148, 163, 164, 176, 182, 203, 214, 220, 227, 248, 256, 260, 265, 280, 295, 310, 312, 318, 336, 349, 354, 357, 379, 384, 397, 398, 398, 398, 419, 421, 447, 469, 474, 580, 580, 769, 774, 846, 850, 851, 862, 863, 864, 910, 917, 948, 975, 996, 1017], "ζ = 1/4*": [33, 35, 52, 73, 85, 91, 92, 109, 110, 124, 130, 148, 163, 165, 176, 184, 202, 213, 214, 216, 251, 259, 260, 263, 285, 297, 305, 309, 332, 337, 346, 355, 357, 376, 382, 392, 396, 397, 404, 419, 424, 443, 471, 474, 580, 580, 770, 774, 848, 850, 852, 860, 862, 863, 911, 916, 951, 969, 1002, 1015], "ζ = 1/2": [54, 54, 72, 72, 88, 88, 98, 98, 107, 107, 146, 146, 157, 157, 187, 187, 199, 199, 214, 214, 257, 257, 260, 260, 296, 296, 303, 303, 341, 341, 350, 350, 360, 360, 389, 389, 395, 395, 412, 412, 434, 434, 474, 474, 580, 580, 772, 772, 850, 850, 854, 854, 863, 863, 914, 914, 959, 959, 1010, 1010]}}, "density_of_states": {"bin_width_cm-1": 100, "percent_of_modes": [9, 19, 17, 17, 11, 3, 0, 3, 10, 8, 2]}, "mean_frequency_cm-1": 413, "mean_frequency_by_element_cm-1": {"Zr": 225, "As": 333, "O": 463}, "debye_temperature_of_the_mean_frequency_K": 793, "widest_gap_cm-1": 161, "branch_groups": [{"branches": 44, "range_cm-1": [0, 491], "kinetic_energy_percent": {"O": 64, "As": 22, "Zr": 14}}, {"branches": 2, "range_cm-1": [580, 606], "kinetic_energy_percent": {"O": 74, "As": 25}}, {"branches": 2, "range_cm-1": [767, 809], "kinetic_energy_percent": {"O": 89, "As": 11}}, {"branches": 6, "range_cm-1": [837, 867], "kinetic_energy_percent": {"O": 82, "As": 18}}, {"branches": 2, "range_cm-1": [904, 922], "kinetic_energy_percent": {"O": 97}}, {"branches": 4, "range_cm-1": [929, 1020], "kinetic_energy_percent": {"O": 91}}], "zero_point_energy_meV_per_atom": 76.8, "vibrational_free_energy_meV_per_atom": {"50 K": 77, "100 K": 75, "200 K": 65, "298 K": 49, "600 K": -35, "1000 K": -201}, "vibrational_entropy_J_per_K_mol_atoms": {"50 K": 1.5, "100 K": 5.2, "200 K": 12.9, "298 K": 19.3, "600 K": 33.5, "1000 K": 45.4}, "isochoric_heat_capacity_J_per_K_mol_atoms": {"50 K": 3.2, "100 K": 7.9, "200 K": 14.3, "298 K": 17.8, "600 K": 22.4, "1000 K": 23.9}, "isochoric_specific_heat_at_298_K_J_per_g_K": 0.505, "mean_on_site_force_constant_N_per_m": {"Zr": 363, "As": 793, "O": 286}, "rms_displacement_along_one_axis_at_298_K_Å": null, "rms_displacement_along_one_axis_at_0_K_Å": {"Zr": 0.035, "As": 0.037, "O": 0.063}, "rms_displacement_by_axis_at_298_K_Å": null}, "ground_state": {"method": "r²SCAN", "program": "dft", "energy_above_hull_meV_per_atom": 0, "magnetic_order": "none"}, "notes_on_the_results": {"notes": ["The optical frequencies at Γ are without the shift of the longitudinal modes, which takes none above the highest.", "The zone's boundary is listed only where a wave doubles the cell. The softest mode there has 35% of its kinetic energy on Zr, 33% on As and 32% on O.", "In the interpolation, a few waves near zero frequency give 20% of the atoms' mass-weighted mean square displacement when warm. So the displacements at 298 K are unsettled and may be far off, and those at 0 K and the sums at 50 to 200 K are less sure than the rest.", "The dispersion's lines are in the reciprocal axes of the conventional cell, and run from Γ up to the wave that doubles the primitive cell. A point with * is interpolated, which is least sure for the lowest branches, and can make a real mode imaginary. At ζ = 0 the longitudinal modes have their shift for that direction. Here the interpolation may well make the lowest modes too soft."]}, "run_times": {"this_property": ["r²SCAN single point (20 atoms, 64 k-points): 20 s on 4 vCPUs (AMD EPYC).", "r²SCAN single point, 144 runs: from 6 s (20 atoms, 64 k-points) to 86 s (40 atoms, 32 k-points) on 16 vCPUs, summing to 67 min.", "r²SCAN DFPT permittivity and Born charges with their ground state (20 atoms, 45 k-points, further k-points of its own for the field's response): 11 s on 16 vCPUs (AMD EPYC).", "phonopy, phonon spectrum and thermal properties from given force constants (20 atoms): 7 s on 4 vCPUs (AMD EPYC).", "phonopy, phonon density of states from given force constants (20 atoms): 3 s on 4 vCPUs (AMD EPYC).", "phonopy, phonon dispersion from given force constants (20 atoms): 2 s on 4 vCPUs (AMD EPYC).", "Together these used 18 vCPU-hours."]}}